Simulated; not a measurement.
{"material": "P-3m1 La₂O₂S(01-11) on P-3m1 La₂O₂Se(01-11)", "family": "junctions of semiconductors and insulators", "design": {"substrate": "La2O2Se", "film": "La2O2S", "fit": 1}, "method": "One abrupt interface between two stoichiometric slabs in vacuum, at 0 K, with the film strained to the substrate. Indices are on the axes of each space group's standard setting. Each crystal was relaxed beforehand in r²SCAN+rVV10 in VASP. The learned potential PET-MAD ranked its faces and endings, and with D3 chose the arrangement, and but for magnetic metals and some other magnets set the film's thinning and inner displacements and each slab's far face, which DFT holds as they are. r²SCAN+rVV10 in our DFT code (PAW, 480 eV, dipole correction) relaxed up to 6 Å on each side of the interface, and the same atoms of each slab alone, for up to three pairs of endings. The values are those of the pair with the highest work of separation less the cost of its two cuts, which is the potential's less what the bare slabs gain in DFT. Band edges are those of the unstrained bulk crystals in HSE06, plus any spin–orbit shift from r²SCAN in VASP, lined up by the atoms' potentials in each slab's middle, and followed to the interface along any field there.", "check_against_measurements": {"summary": "The valence offsets were compared with published measurements on 103 pairs, whatever face was measured, and the conduction offsets on 40, many of them derived from measured gaps. They were 0.91 and 0.93 eV off (root mean square). Half of the valence offsets were within 0.38 eV, but 19 missed by over 1 eV, and the worst by 3.9 eV. Sorted afterwards, those with a face that is said to be made neutral by a partly filled plane, or with a warning of a field, did no better than predicting no change, and those with a gap of over 6 eV were about 1.2 eV off. The work and the dipole are unchecked. About a fifth of the library was added after this comparison: most of its magnets, ordered alloys and semimetals, every crystal of over 24 atoms, and those with Pr, Nd or a noble gas.", "properties": {"valence offset": {"bar": "missed, with a mean error in a change of 0.92 eV, against a bar of 0.35 and 1.76 for predicting no change", "least_change_taken_as_resolved": "0.95 eV"}, "conduction offset": {"bar": "missed, with a mean error in a change of 0.70 eV, against a bar of 0.35 and 1.42 for predicting no change", "least_change_taken_as_resolved": "0.95 eV"}}}, "warnings": ["Nothing tests how far the two crystals would react in time, or whether this interface could be grown. Other faces, endings or oxygen contents can give very different values."], "substrate": {"formula": "La2O2Se", "space_group": "P-3m1", "lattice_lengths_A": [4.074, 4.074, 7.153], "face": "(01-11)", "cells_in_the_ending": 1, "outer_planes_before_relaxing": "O, La₂Se at 0.9 Å, O at 1.8 Å", "on_the_relaxed_bare_face": "each element's outermost atom lies at a depth of 0.0 Å for O, 0.5 Å for Se and 0.5 Å for La", "hse06_gap_eV": 3.26, "r2scan_rvv10_gap_without_spin_orbit_coupling_eV": 2.71, "spin_orbit_coupling_included": true, "bare_ionisation_energy_eV": 5.08, "bare_electron_affinity_eV": 1.82}, "film": {"formula": "La2O2S", "space_group": "P-3m1", "lattice_lengths_A": [4.042, 4.042, 6.931], "face": "(01-11)", "cells_in_the_ending": 1, "outer_planes_before_relaxing": "O, LaS at 0.8 Å, La at 1.1 Å, O at 1.8 Å", "on_the_relaxed_bare_face": "each element's outermost atom lies at a depth of 0.0 Å for O, 0.5 Å for La and 0.6 Å for S", "note": "The lattice lengths are the unstrained crystal's, and the bare levels the strained film's.", "hse06_gap_eV": 4.08, "r2scan_rvv10_gap_without_spin_orbit_coupling_eV": 3.34, "spin_orbit_coupling_included": true, "bare_ionisation_energy_eV": 5.67, "bare_electron_affinity_eV": 1.59}, "fit": "1 cell of La₂O₂S(01-11) on 1 of La₂O₂Se(01-11), with [2-1-10] along [2-1-10], in 32.5 Å² and 60 atoms; the film is strained by +2.7% and +0.8% in the plane and −0.9% along its normal", "values": {"valence_offset_eV": -0.8, "conduction_offset_eV": 0.02, "work_of_separation_J_per_m2": 1.52, "shortest_distance_across_A": 2.42, "interface_dipole_eV": -0.21, "alignment": "between types I and II, as the two conduction edges are nearly level"}, "standard_errors": {}, "definitions": {"valence_offset_eV": "The film's valence edge less the substrate's.", "conduction_offset_eV": "The film's conduction edge less the substrate's.", "work_of_separation_J_per_m2": "The energy to part the interface into two relaxed slabs, with the film still strained.", "shortest_distance_across_A": "The shortest distance between an atom of the substrate and one of the film.", "interface_dipole_eV": "How far joining raises the film's levels against the substrate's, from where a common vacuum level puts them."}, "search": ["the learned potential PET-MAD, with D3's dispersion, relaxed 32 placings, and has a work of separation of 1.50 J/m² for this one", "La₂O₂Se ends, before relaxing and in one cell of its face, in O, La₂Se at 0.9 Å, O at 1.8 Å", "La₂O₂S ends, before relaxing and in one cell of its face, in O, LaS at 0.8 Å, La at 1.1 Å, O at 1.8 Å"], "other_endings": [], "bonding": "shortest distance across 2.42 Å (La–O, the film's atom first); contacts within 1.17 times their covalent radii and 0.7 Å of both atoms' shortest: La–O 3.1 per nm² at 2.42 Å, O–La 3.1 per nm² at 2.42 Å, S–La 3.1 per nm² at 3.06 Å, La–Se 3.1 per nm² at 3.09 Å", "structure": {"cell_A": [[4.074, 0.0, 0.0], [2.037, 7.975, 0.0], [0.0, 0.0, 50.4]], "symbols": "O La Se La O O La Se La O O La Se La O O La Se La O O La Se La O O La Se La O O La S La O O La S La O O La S La O O La S La O O La S La O O La S La O", "substrate_atoms": 30, "positions_from_the_learned_potential_A": [[4.07, 3.3, 7.42], [2.03, 2.24, 7.94], [2.03, 7.75, 7.91], [4.07, 5.4, 8.33], [2.04, 4.38, 9.1], [2.04, 1.72, 10.29], [4.07, 0.64, 11.04], [4.07, 6.25, 11.24], [2.04, 3.86, 11.4], [4.07, 2.79, 12.13], [4.07, 0.16, 13.45], [4.07, 7.05, 14.23], [2.04, 4.68, 14.37], [4.07, 2.31, 14.51], [2.04, 1.23, 15.29], [4.07, 6.58, 16.62], [2.04, 5.49, 17.39], [4.07, 3.12, 17.54], [2.04, 0.75, 17.68], [2.04, 7.64, 18.45], [2.04, 5.04, 19.77], [4.07, 3.97, 20.55], [2.04, 1.59, 20.68], [2.04, 7.19, 20.82], [4.08, 6.12, 21.59], [4.08, 3.52, 22.93], [2.03, 2.44, 23.68], [4.07, 0.07, 23.8], [4.08, 5.68, 23.98], [2.04, 4.61, 24.73], [4.07, 3.04, 42.98], [2.03, 4.12, 42.48], [4.07, 6.56, 42.41], [4.07, 0.9, 42.08], [2.03, 1.94, 41.34], [2.03, 4.65, 40.17], [4.07, 5.77, 39.47], [4.07, 0.13, 39.25], [2.03, 2.47, 39.05], [4.07, 3.57, 38.37], [4.07, 6.26, 37.09], [2.04, 7.38, 36.35], [2.04, 1.74, 36.18], [4.07, 4.07, 36.01], [2.04, 5.19, 35.27], [2.04, 7.89, 33.99], [2.04, 1.02, 33.25], [4.07, 3.36, 33.08], [2.04, 5.7, 32.91], [4.07, 6.81, 32.17], [2.04, 1.49, 30.9], [4.08, 2.59, 30.18], [2.03, 4.93, 30.01], [4.07, 7.27, 29.83], [4.07, 0.4, 29.12], [4.07, 3.06, 27.83], [2.03, 4.16, 27.1], [4.07, 6.49, 26.91], [4.07, 0.87, 26.78], [2.03, 1.97, 26.05]], "relaxed_positions_A": [[4.07, 3.3, 7.42], [2.03, 2.24, 7.94], [2.03, 7.75, 7.91], [4.07, 5.4, 8.33], [2.04, 4.38, 9.1], [2.04, 1.72, 10.29], [4.07, 0.64, 11.04], [4.07, 6.25, 11.24], [2.04, 3.86, 11.4], [4.07, 2.79, 12.13], [4.07, 0.16, 13.45], [4.07, 7.05, 14.23], [2.04, 4.68, 14.37], [4.07, 2.31, 14.51], [2.04, 1.23, 15.29], [4.07, 6.58, 16.62], [2.04, 5.49, 17.39], [4.07, 3.12, 17.54], [2.04, 0.75, 17.68], [2.04, 7.64, 18.45], [2.04, 5.03, 19.78], [4.07, 3.95, 20.56], [2.04, 1.58, 20.7], [2.04, 7.19, 20.84], [4.07, 6.12, 21.62], [4.07, 3.5, 22.95], [2.04, 2.42, 23.71], [4.07, 0.05, 23.84], [4.07, 5.67, 24.02], [2.04, 4.59, 24.78], [4.07, 2.95, 43.06], [2.03, 4.03, 42.56], [4.07, 6.47, 42.49], [4.07, 0.81, 42.16], [2.03, 1.85, 41.42], [2.03, 4.56, 40.25], [4.07, 5.68, 39.55], [4.07, 0.04, 39.33], [2.04, 2.38, 39.13], [4.07, 3.48, 38.45], [4.07, 6.18, 37.17], [2.04, 7.29, 36.43], [2.04, 1.65, 36.26], [4.07, 3.98, 36.09], [2.04, 5.1, 35.35], [2.04, 7.8, 34.07], [2.04, 0.93, 33.33], [4.07, 3.27, 33.16], [2.04, 5.61, 32.99], [4.07, 6.72, 32.25], [2.04, 1.43, 30.97], [4.07, 2.54, 30.24], [2.04, 4.87, 30.07], [4.07, 7.2, 29.9], [4.07, 0.34, 29.17], [4.07, 3.03, 27.89], [2.04, 4.14, 27.15], [4.07, 6.46, 26.97], [4.07, 0.83, 26.83], [2.04, 1.94, 26.08]], "largest_force_eV_per_A": 0.017}, "run_times": ["structure search with the learned potential PET-MAD and D3 (60 atoms): 117 s on 16 vCPUs (AMD EPYC).", "r²SCAN+rVV10 potentials and edges of a bulk crystal in our DFT code, 2 runs (5 atoms): 5 s each on 16 vCPUs (AMD EPYC).", "HSE06 band edges of a bulk crystal in our DFT code, 2 runs (5 atoms): 7 to 8 s each on 16 vCPUs (AMD EPYC).", "r²SCAN+rVV10 relaxation of a slab in our DFT code, 3 runs (30 to 60 atoms): 82 to 103 s each on 16 vCPUs (Intel Xeon).", "r²SCAN+rVV10 single point of a slab in our DFT code, 3 runs (30 to 60 atoms): 29 to 57 s each on 16 vCPUs (AMD EPYC, Intel Xeon)."]}